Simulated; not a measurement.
{"formula": "Y2GaSn2", "space_group": "C2/m", "property": "plasma frequency and Fermi velocity", "method": {"name": "r²SCAN", "program": "The DFT code and BoltzTraP2 26.3.1", "known_error": "In our tests on 28 metals, its plasma frequencies missed the measured ones by 13% in the median and were mostly too high, most of all in the magnets Fe and FeSn, at 1.7 and 2.6 times the measured."}, "notes": ["BoltzTraP2 interpolated the bands from 1713 irreducible k-points. The sums over the Fermi surface are at 300 K, without spin–orbit coupling. The plasma frequency is Drude's, unscreened. All electrons are taken to have one mean free path λ, which isn't calculated. Correlations that make electrons heavier are left out."], "structure": {"cell": {"a": 11.494, "b": 4.38, "c": 11.387, "beta": 117.05}, "sites": [["Y", "4i", 0.0909, 0, 0.4032], ["Y", "4i", 0.3015, 0, 0.8391], ["Ga", "4i", 0.4705, 0, 0.2177], ["Sn", "4i", 0.0801, 0, 0.9335], ["Sn", "4i", 0.3509, 0, 0.3772]], "relaxed_in": "r²SCAN", "starting_structure": "a guess, made by putting other elements into a known structure and scaling its cell"}, "values": {"plasma_frequency_eV": 2.31, "rms_fermi_velocity_1e5_m_per_s": 3.99, "resistivity_times_mean_free_path_1e-16_ohm_m2": 40.2, "lowest_plasma_frequency_eV": 1.76, "highest_plasma_frequency_eV": 2.81, "resistivity_times_mean_free_path_along_best_axis_1e-16_ohm_m2": 27.3, "resistivity_times_mean_free_path_along_worst_axis_1e-16_ohm_m2": 64.0}, "ground_state": {"method": "r²SCAN", "program": "dft", "energy_above_hull_meV_per_atom": 83, "magnetic_order": "none"}, "notes_on_the_results": {"notes": ["The plasma frequency is 2.81 eV at 11° from [101], 2.23 at 11° from [10−1] and 1.76 along b, with a root mean square of 2.31. On their own k-mesh, these sums have 0.33 states per eV and atom at the Fermi level.", "The resistivity times λ is 27.3 × 10⁻¹⁶ Ω m² at 8° from [101], 44.7 at 8° from [10−1] and 64.0 along b, with a harmonic mean of 40.2."]}, "run_times": {"this_property": ["r²SCAN single point with band energies, 7 runs (10 atoms, 200 k-points): from 13 s (bands at 112 k-points) to 54 s (bands at 1,713 k-points) on 16 vCPUs (AMD EPYC), summing to 2.9 min.", "BoltzTraP2, band interpolation and Boltzmann transport, 4 runs (10 atoms, 5 bands): from 2 s (257 irreducible k-points) to 12 s (1,713 irreducible k-points) on 4 vCPUs (AMD EPYC), summing to 20 s.", "Together these used 47 vCPU-minutes."]}}